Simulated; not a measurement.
{"series": "Wet etching by HF₂⁻, with no further water molecules: Ge(SiH₃)–SiH₃, with H or OH on the centre", "what_changes": "the number of OH groups on the centre", "about": "These values are gathered from the members' own records, and the series may have further members that aren't given here. A pair of members is compared in the methods that have both. The methods disagree on it if two put it in opposite orders, each by more than any stated margin, and it's otherwise too close to tell if one is within that margin. Signs are counted likewise. A percentage is null where the mean size is within the margin. Agreement between methods doesn't show that they're right.", "quantities": [{"quantity": "the free-energy barrier at 25 °C, in kJ/mol, as the largest rise from the separate reactants, their complex or an intermediate", "methods_and_checks": ["Each cluster is a free molecule, whose name gives the bond that breaks after a dash, or as atoms 1 and 2 of its SMILES, and one step's rate isn't a film's etch rate. The functionals' values are def2-TZVPD single points by PySCF 2.15.1, in SMD water unless another continuum is named, on B3LYP-D4's structures, which a learned potential proposed, and with B3LYP-D4's vibrations. Any CCSD(T) is Psi4 1.11's DLPNO, with MP2's correction to the basis limit and ωB97M-V's solvation. The separate reactants are the cluster alone, and the etchant with its waters, each at 1 mol/L but for water, which is pure. Every method's barrier is along the path whose top is the lowest found by ωB97M-V, though it may start from a minimum beside that path, and every method's highest free energy is on that same path, which needn't be the lowest by the other methods. These calculations missed their check against measurements. ωB97M-V's barriers are 13 kJ/mol (17%) off on average for molecules in water, and order 49 of 53 clearly different pairs rightly, but its differences are about as far off as the measured ones are large. Against films' etch rates it's 27 kJ/mol (30%) off for Si, Ge and their compounds, and 44 (54%) too low for metals' oxides. It orders only 24 of 35 clear pairs of films rightly, and wrongly makes nitride faster than silica in dilute HF, and Ge slower than Si in H₂O₂.", "The continuum alone hydrates a small ion too weakly, so with few waters the separate reactants lie too high, by tens of kJ/mol where there are none, and the levels above them are too low. The barrier can still be much higher, with so little water to carry a proton or hydrate the group that leaves."], "members": [{"member": "GeH₂(SiH₃)–SiH₃", "note": "Direct.", "ωB97M-V": 139.0, "PBE0-D3(BJ)": 146.2, "r²SCAN-D4": 137.7, "LC-ωPBE-D3(BJ)": 154.5, "CCSD(T)": 155.7, "ωB97M-V in C-PCM": 142.7}, {"member": "Ge(SiH₃)(OH)₂–SiH₃", "note": "Associative.", "ωB97M-V": 115.9, "PBE0-D3(BJ)": 120.0, "r²SCAN-D4": 117.7, "LC-ωPBE-D3(BJ)": 136.6, "CCSD(T)": 122.6, "ωB97M-V in C-PCM": 112.0}], "agreement": {"margin": 4.0, "all methods": {"on_each_member's_sign": {"agree": 2, "disagree": 0}, "on_each_pair's_order": {"agree": 1, "disagree": 0}}, "PBE0-D3(BJ) against ωB97M-V": {"on_each_member's_sign": {"agree": 2, "disagree": 0}, "on_each_pair's_order": {"agree": 1, "disagree": 0}, "mean_difference": 5.65, "mean_absolute_difference_as_percent_of_the_mean_size": 4.4, "mean_absolute_difference_in_changes_between_members_as_percent_of_their_mean_size": 13.4}, "r²SCAN-D4 against ωB97M-V": {"on_each_member's_sign": {"agree": 2, "disagree": 0}, "on_each_pair's_order": {"agree": 1, "disagree": 0}, "mean_difference": 0.25, "mean_absolute_difference_as_percent_of_the_mean_size": 1.2, "mean_absolute_difference_in_changes_between_members_as_percent_of_their_mean_size": 13.4}, "LC-ωPBE-D3(BJ) against ωB97M-V": {"on_each_member's_sign": {"agree": 2, "disagree": 0}, "on_each_pair's_order": {"agree": 1, "disagree": 0}, "mean_difference": 18.1, "mean_absolute_difference_as_percent_of_the_mean_size": 14.2, "mean_absolute_difference_in_changes_between_members_as_percent_of_their_mean_size": 22.5}, "CCSD(T) against ωB97M-V": {"on_each_member's_sign": {"agree": 2, "disagree": 0}, "on_each_pair's_order": {"agree": 1, "disagree": 0}, "mean_difference": 11.7, "mean_absolute_difference_as_percent_of_the_mean_size": 9.2, "mean_absolute_difference_in_changes_between_members_as_percent_of_their_mean_size": 43.3}, "ωB97M-V in C-PCM against ωB97M-V": {"on_each_member's_sign": {"agree": 2, "disagree": 0}, "on_each_pair's_order": {"agree": 1, "disagree": 0}, "mean_difference": -0.1, "mean_absolute_difference_as_percent_of_the_mean_size": 3.0, "mean_absolute_difference_in_changes_between_members_as_percent_of_their_mean_size": 32.9}}}, {"quantity": "the path's highest free energy above the separate reactants at 25 °C, in kJ/mol", "methods_and_checks": ["Each cluster is a free molecule, whose name gives the bond that breaks after a dash, or as atoms 1 and 2 of its SMILES, and one step's rate isn't a film's etch rate. The functionals' values are def2-TZVPD single points by PySCF 2.15.1, in SMD water unless another continuum is named, on B3LYP-D4's structures, which a learned potential proposed, and with B3LYP-D4's vibrations. Any CCSD(T) is Psi4 1.11's DLPNO, with MP2's correction to the basis limit and ωB97M-V's solvation. The separate reactants are the cluster alone, and the etchant with its waters, each at 1 mol/L but for water, which is pure. Every method's barrier is along the path whose top is the lowest found by ωB97M-V, though it may start from a minimum beside that path, and every method's highest free energy is on that same path, which needn't be the lowest by the other methods. These calculations missed their check against measurements. ωB97M-V's barriers are 13 kJ/mol (17%) off on average for molecules in water, and order 49 of 53 clearly different pairs rightly, but its differences are about as far off as the measured ones are large. Against films' etch rates it's 27 kJ/mol (30%) off for Si, Ge and their compounds, and 44 (54%) too low for metals' oxides. It orders only 24 of 35 clear pairs of films rightly, and wrongly makes nitride faster than silica in dilute HF, and Ge slower than Si in H₂O₂.", "The continuum alone hydrates a small ion too weakly, so with few waters the separate reactants lie too high, by tens of kJ/mol where there are none, and the levels above them are too low. The barrier can still be much higher, with so little water to carry a proton or hydrate the group that leaves."], "members": [{"member": "GeH₂(SiH₃)–SiH₃", "ωB97M-V": 139.0, "PBE0-D3(BJ)": 146.2, "r²SCAN-D4": 137.7, "LC-ωPBE-D3(BJ)": 154.5, "CCSD(T)": 155.7, "ωB97M-V in C-PCM": 142.7}, {"member": "Ge(SiH₃)(OH)₂–SiH₃", "ωB97M-V": 115.9, "PBE0-D3(BJ)": 120.0, "r²SCAN-D4": 113.4, "LC-ωPBE-D3(BJ)": 136.6, "CCSD(T)": 122.6, "ωB97M-V in C-PCM": 112.0}], "agreement": {"margin": 4.0, "all methods": {"on_each_member's_sign": {"agree": 2, "disagree": 0}, "on_each_pair's_order": {"agree": 1, "disagree": 0}}, "PBE0-D3(BJ) against ωB97M-V": {"on_each_member's_sign": {"agree": 2, "disagree": 0}, "on_each_pair's_order": {"agree": 1, "disagree": 0}, "mean_difference": 5.65, "mean_absolute_difference_as_percent_of_the_mean_size": 4.4, "mean_absolute_difference_in_changes_between_members_as_percent_of_their_mean_size": 13.4}, "r²SCAN-D4 against ωB97M-V": {"on_each_member's_sign": {"agree": 2, "disagree": 0}, "on_each_pair's_order": {"agree": 1, "disagree": 0}, "mean_difference": -1.9, "mean_absolute_difference_as_percent_of_the_mean_size": 1.5, "mean_absolute_difference_in_changes_between_members_as_percent_of_their_mean_size": 5.2}, "LC-ωPBE-D3(BJ) against ωB97M-V": {"on_each_member's_sign": {"agree": 2, "disagree": 0}, "on_each_pair's_order": {"agree": 1, "disagree": 0}, "mean_difference": 18.1, "mean_absolute_difference_as_percent_of_the_mean_size": 14.2, "mean_absolute_difference_in_changes_between_members_as_percent_of_their_mean_size": 22.5}, "CCSD(T) against ωB97M-V": {"on_each_member's_sign": {"agree": 2, "disagree": 0}, "on_each_pair's_order": {"agree": 1, "disagree": 0}, "mean_difference": 11.7, "mean_absolute_difference_as_percent_of_the_mean_size": 9.2, "mean_absolute_difference_in_changes_between_members_as_percent_of_their_mean_size": 43.3}, "ωB97M-V in C-PCM against ωB97M-V": {"on_each_member's_sign": {"agree": 2, "disagree": 0}, "on_each_pair's_order": {"agree": 1, "disagree": 0}, "mean_difference": -0.1, "mean_absolute_difference_as_percent_of_the_mean_size": 3.0, "mean_absolute_difference_in_changes_between_members_as_percent_of_their_mean_size": 32.9}}}]}